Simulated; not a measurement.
{"material": "P2₁ HfZrO₄(102) [ferroelectric hafnia (210)] on Ibam SiSe₂(100)", "family": "junctions of semiconductors and insulators", "design": {"substrate": "SiSe2", "film": "HfZrO4 P2_1", "fit": 1}, "method": "One abrupt interface between two stoichiometric slabs in vacuum, at 0 K, with the film strained to the substrate. Indices are on the axes of each space group's standard setting. Each crystal was relaxed beforehand in r²SCAN+rVV10 in VASP. The learned potential PET-MAD ranked its faces and endings, and with D3 chose the arrangement, and but for magnetic metals and some other magnets set the film's thinning and inner displacements and each slab's far face, which DFT holds as they are. r²SCAN+rVV10 in our DFT code (PAW, 480 eV, dipole correction) relaxed up to 6 Å on each side of the interface, and the same atoms of each slab alone, for up to three pairs of endings. The values are those of the pair with the highest work of separation less the cost of its two cuts, which is the potential's less what the bare slabs gain in DFT. Band edges are those of the unstrained bulk crystals in HSE06, plus any spin–orbit shift from r²SCAN in VASP, lined up by the atoms' potentials in each slab's middle, and followed to the interface along any field there.", "check_against_measurements": {"summary": "The valence offsets were compared with published measurements on 103 pairs, whatever face was measured, and the conduction offsets on 40, many of them derived from measured gaps. They were 0.91 and 0.93 eV off (root mean square). Half of the valence offsets were within 0.38 eV, but 19 missed by over 1 eV, and the worst by 3.9 eV. Sorted afterwards, those with a face that is said to be made neutral by a partly filled plane, or with a warning of a field, did no better than predicting no change, and those with a gap of over 6 eV were about 1.2 eV off. The work and the dipole are unchecked. About a fifth of the library was added after this comparison: most of its magnets, ordered alloys and semimetals, every crystal of over 24 atoms, and those with Pr, Nd or a noble gas.", "properties": {"valence offset": {"bar": "missed, with a mean error in a change of 0.92 eV, against a bar of 0.35 and 1.76 for predicting no change", "least_change_taken_as_resolved": "0.95 eV"}, "conduction offset": {"bar": "missed, with a mean error in a change of 0.70 eV, against a bar of 0.35 and 1.42 for predicting no change", "least_change_taken_as_resolved": "0.95 eV"}}}, "known_limit": "Our DFT code often warns that a k-mesh, which is shifted off Γ, lacks the crystal's symmetry. For 107 bulk crystals with that warning, the HSE06 gaps were within 0.1 eV of VASP's. Its effect on the slabs is untested.", "warnings": ["HfZrO₄ is a small ordered cell, which stands for a crystal whose mixed atoms are usually disordered. Its gap and band edges may differ from a random one's by a few tenths of an eV.", "Nothing tests how far the two crystals would react in time, or whether this interface could be grown. Other faces, endings or oxygen contents can give very different values."], "substrate": {"formula": "SiSe2", "space_group": "Ibam", "lattice_lengths_A": [6.008, 9.642, 5.851], "face": "(100)", "cells_in_the_ending": 1, "outer_planes_before_relaxing": "Se₂, Si₂ at 1.3 Å, Se₂ at 2.6 Å", "on_the_relaxed_bare_face": "each element's outermost atom lies at a depth of 0.0 Å for Se and 1.3 Å for Si", "hse06_gap_eV": 2.66, "r2scan_rvv10_gap_without_spin_orbit_coupling_eV": 2.04, "spin_orbit_coupling_included": true, "bare_ionisation_energy_eV": 6.21, "bare_electron_affinity_eV": 3.55}, "film": {"formula": "HfZrO4", "space_group": "P2_1", "lattice_lengths_A": [5.039, 5.06, 5.247], "face": "(102)", "cells_in_the_ending": 1, "outer_planes_before_relaxing": "ZrO, HfO₂ at 0.4 Å, O₃ at 0.9 Å, HfO at 1.3 Å", "on_the_relaxed_bare_face": "each element's outermost atom lies at a depth of 0.0 Å for O, 0.7 Å for Hf and 0.8 Å for Zr", "note": "The lattice lengths are the unstrained crystal's, and the bare levels the strained film's.", "hse06_gap_eV": 5.72, "r2scan_rvv10_gap_without_spin_orbit_coupling_eV": 4.6, "spin_orbit_coupling_included": true, "bare_ionisation_energy_eV": 7.52, "bare_electron_affinity_eV": 1.8}, "fit": "2 cells of HfZrO₄(102) on 2 of SiSe₂(100), with [010] along [010], in 112.8 Å² and 264 atoms; the film is strained by +3.0% and −4.7% in the plane and +0.6% along its normal", "values": {"valence_offset_eV": -1.06, "conduction_offset_eV": 2.0, "work_of_separation_J_per_m2": 0.27, "shortest_distance_across_A": 2.8, "interface_dipole_eV": 0.25, "alignment": "straddling (type I), with the lower conduction edge in SiSe₂ and the higher valence edge in SiSe₂"}, "standard_errors": {}, "definitions": {"valence_offset_eV": "The film's valence edge less the substrate's.", "conduction_offset_eV": "The film's conduction edge less the substrate's.", "work_of_separation_J_per_m2": "The energy to part the interface into two relaxed slabs, with the film still strained.", "shortest_distance_across_A": "The shortest distance between an atom of the substrate and one of the film.", "interface_dipole_eV": "How far joining raises the film's levels against the substrate's, from where a common vacuum level puts them."}, "search": ["the learned potential PET-MAD, with D3's dispersion, relaxed 32 placings, and has a work of separation of 0.31 J/m² for this one", "SiSe₂ ends, before relaxing and in one cell of its face, in Se₂, Si₂ at 1.3 Å, Se₂ at 2.6 Å", "HfZrO₄ ends, before relaxing and in one cell of its face, in ZrO, HfO₂ at 0.4 Å, O₃ at 0.9 Å, HfO at 1.3 Å", "HfZrO₄'s indices are on its ordered cell's axes, and its (102) is the (210) face of its parent ferroelectric hafnia", "HfZrO₄ is chiral, and the search may have laid it in either hand"], "other_endings": [], "bonding": "shortest distance across 2.80 Å (O–Se, the film's atom first); contacts within 1.17 times their covalent radii and 0.7 Å of both atoms' shortest: Zr–Se 0.9 per nm² at 3.01 Å, Hf–Se 0.9 per nm² at 3.11 Å", "structure": {"cell_A": [[0.0, 9.642, 0.0], [-11.702, 0.0, 0.0], [0.0, 0.0, 51.2]], "symbols": "Se Se Si Si Se Se Se Se Si Si Se Se Se Se Si Si Se Se Se Se Si Si Se Se Se Se Si Si Se Se Se Se Si Si Se Se Se Se Si Si Se Se Se Se Si Si Se Se Se Se Si Si Se Se Se Se Si Si Se Se Se Se Si Si Se Se Se Se Si Si Se Se O Zr Hf O O O O O O Hf Zr O O Zr Hf O O O O O O Hf Zr O O Zr Hf O O O O O O Hf Zr O O Zr Hf O O O O O O Hf Zr O O Zr Hf O O O O O O Hf Zr O O Zr Hf O O O O O O Hf Zr O O Zr Hf O O O O O O Hf Zr O O Zr Hf O O O O O O Hf Zr O O Zr Hf O O O O O O Hf Zr O O Zr Hf O O O O O O Hf Zr O O Zr Hf O O O O O O Hf Zr O O Zr Hf O O O O O O Hf Zr O O Zr Hf O O O O O O Hf Zr O O Zr Hf O O O O O O Hf Zr O O Zr Hf O O O O O O Hf Zr O O Zr Hf O O O O O O Hf Zr O", "substrate_atoms": 72, "positions_from_the_learned_potential_A": [[-11.69, 3.61, 6.61], [-2.92, 6.03, 6.62], [-1.45, 4.81, 7.88], [-4.38, 4.81, 7.88], [-11.69, 6.03, 9.14], [-2.91, 3.58, 9.12], [-2.93, 8.45, 9.67], [-0.0, 1.19, 9.68], [-4.39, 0.0, 10.96], [-1.46, 9.64, 10.96], [-2.93, 1.2, 12.24], [-5.85, 8.45, 12.24], [-5.85, 3.62, 12.67], [-2.93, 6.02, 12.67], [-1.46, 4.82, 13.96], [-4.39, 4.82, 13.96], [-5.85, 6.02, 15.24], [-2.93, 3.62, 15.24], [-2.93, 8.45, 15.68], [-5.85, 1.2, 15.68], [-4.39, 0.0, 16.96], [-1.46, 0.0, 16.96], [-2.93, 1.2, 18.24], [-5.85, 8.45, 18.24], [-5.85, 3.62, 18.68], [-2.93, 6.02, 18.68], [-1.46, 4.82, 19.96], [-4.39, 4.83, 19.96], [-5.86, 6.01, 21.25], [-2.93, 3.64, 21.26], [-3.07, 8.32, 21.8], [-5.75, 1.34, 21.89], [-4.46, 9.56, 23.14], [-1.49, 9.47, 22.98], [-2.86, 0.91, 24.49], [-6.04, 8.51, 24.36], [-5.84, 3.61, 6.61], [-8.77, 6.03, 6.62], [-7.3, 4.81, 7.88], [-10.23, 4.81, 7.88], [-5.84, 6.03, 9.14], [-8.76, 3.58, 9.12], [-8.78, 8.45, 9.67], [-5.85, 1.19, 9.68], [-10.24, 0.0, 10.96], [-7.31, 9.64, 10.96], [-8.78, 1.2, 12.24], [0.0, 8.45, 12.24], [0.0, 3.62, 12.67], [-8.78, 6.02, 12.67], [-7.31, 4.82, 13.96], [-10.24, 4.82, 13.96], [0.0, 6.02, 15.24], [-8.78, 3.62, 15.24], [-8.78, 8.45, 15.68], [0.0, 1.2, 15.68], [-10.24, 0.0, 16.96], [-7.31, 0.0, 16.96], [-8.78, 1.2, 18.24], [0.0, 8.45, 18.24], [0.0, 3.62, 18.68], [-8.78, 6.02, 18.68], [-7.32, 4.82, 19.95], [-10.24, 4.82, 19.95], [-0.0, 6.0, 21.24], [-8.78, 3.64, 21.24], [-8.79, 8.62, 21.62], [-0.16, 1.22, 21.76], [-10.32, 0.03, 22.94], [-7.34, 0.11, 22.97], [-8.87, 1.4, 24.11], [-11.65, 8.29, 24.14], [-6.87, 0.74, 44.59], [-8.2, 9.21, 43.76], [-2.41, 1.4, 43.89], [-0.79, 0.48, 44.52], [-4.05, 0.22, 43.8], [-4.16, 7.44, 43.58], [-9.87, 0.61, 43.58], [-9.88, 7.84, 43.48], [-1.64, 7.93, 43.18], [-11.54, 8.96, 43.18], [-5.7, 1.41, 43.08], [-6.92, 7.96, 42.85], [-2.26, 0.74, 42.04], [-3.58, 8.68, 42.1], [-9.63, 1.69, 41.85], [-7.7, 0.67, 42.03], [-11.31, 0.42, 41.48], [-11.33, 7.64, 41.25], [-5.13, 0.29, 41.33], [-5.16, 7.5, 41.11], [-8.8, 8.13, 40.85], [-6.85, 8.7, 40.82], [-1.18, 1.57, 40.49], [-2.36, 8.1, 40.51], [-9.46, 0.94, 39.79], [-10.56, 8.81, 39.7], [-4.89, 1.51, 39.44], [-2.95, 0.89, 39.4], [-6.66, 0.33, 39.14], [-6.74, 7.55, 38.98], [-0.47, 0.32, 38.94], [-0.55, 7.56, 38.78], [-4.26, 8.14, 38.54], [-2.31, 8.75, 38.49], [-8.3, 1.52, 38.2], [-9.4, 8.15, 38.18], [-4.89, 0.92, 37.41], [-6.0, 8.75, 37.38], [-0.3, 1.52, 37.1], [-10.05, 0.91, 37.05], [-2.06, 0.33, 36.8], [-2.13, 7.55, 36.64], [-7.56, 0.32, 36.6], [-7.65, 7.56, 36.44], [-11.36, 8.14, 36.2], [-9.41, 8.75, 36.14], [-3.69, 1.52, 35.86], [-4.8, 8.15, 35.84], [-0.29, 0.92, 35.06], [-1.4, 8.75, 35.04], [-7.4, 1.52, 34.76], [-5.45, 0.91, 34.71], [-9.16, 0.33, 34.46], [-9.23, 7.55, 34.3], [-2.96, 0.32, 34.26], [-3.05, 7.56, 34.1], [-6.75, 8.14, 33.86], [-4.8, 8.75, 33.8], [-10.79, 1.52, 33.52], [-0.2, 8.15, 33.5], [-7.38, 0.92, 32.72], [-8.5, 8.75, 32.7], [-2.8, 1.52, 32.42], [-0.84, 0.91, 32.36], [-4.55, 0.33, 32.12], [-4.63, 7.55, 31.96], [-10.06, 0.32, 31.92], [-10.14, 7.56, 31.72], [-2.14, 8.12, 31.5], [-0.21, 8.75, 31.45], [-6.23, 1.57, 31.2], [-7.34, 8.16, 31.12], [-2.73, 0.86, 30.4], [-3.89, 8.79, 30.39], [-9.93, 1.48, 30.06], [-7.99, 0.89, 30.07], [-11.62, 0.27, 29.78], [-11.68, 7.51, 29.54], [-5.46, 0.4, 29.66], [-5.49, 7.64, 29.43], [-9.09, 7.9, 28.88], [-7.16, 8.92, 29.06], [-1.53, 1.44, 28.8], [-2.85, 7.98, 28.82], [-9.87, 0.73, 28.02], [-11.09, 8.64, 27.82], [-5.27, 1.71, 27.73], [-3.48, 0.69, 27.74], [-6.93, 0.59, 27.44], [-6.9, 7.82, 27.34], [-0.92, 0.21, 27.33], [-1.04, 7.47, 27.08], [-4.27, 7.65, 26.38], [-2.67, 8.67, 26.92], [-8.62, 1.94, 27.03], [-9.88, 7.95, 26.31], [-6.87, 5.56, 44.59], [-8.2, 4.39, 43.76], [-2.41, 6.22, 43.89], [-0.79, 5.3, 44.52], [-4.05, 5.04, 43.8], [-4.16, 2.61, 43.58], [-9.87, 5.43, 43.58], [-9.88, 3.02, 43.48], [-1.64, 3.11, 43.18], [-11.54, 4.14, 43.18], [-5.7, 6.24, 43.08], [-6.92, 3.14, 42.85], [-2.26, 5.56, 42.04], [-3.58, 3.86, 42.1], [-9.63, 6.51, 41.85], [-7.7, 5.49, 42.03], [-11.31, 5.24, 41.48], [-11.33, 2.82, 41.25], [-5.13, 5.11, 41.33], [-5.16, 2.68, 41.11], [-8.8, 3.31, 40.85], [-6.85, 3.88, 40.82], [-1.18, 6.39, 40.49], [-2.36, 3.28, 40.51], [-9.46, 5.76, 39.79], [-10.56, 3.99, 39.7], [-4.89, 6.33, 39.44], [-2.95, 5.71, 39.4], [-6.66, 5.15, 39.14], [-6.74, 2.73, 38.98], [-0.47, 5.14, 38.94], [-0.55, 2.74, 38.78], [-4.26, 3.32, 38.54], [-2.31, 3.93, 38.49], [-8.3, 6.34, 38.2], [-9.4, 3.33, 38.18], [-4.89, 5.74, 37.41], [-6.0, 3.93, 37.38], [-0.3, 6.34, 37.1], [-10.05, 5.73, 37.05], [-2.06, 5.15, 36.8], [-2.13, 2.73, 36.64], [-7.56, 5.14, 36.6], [-7.65, 2.74, 36.44], [-11.36, 3.32, 36.2], [-9.41, 3.93, 36.14], [-3.69, 6.34, 35.86], [-4.8, 3.33, 35.84], [-0.29, 5.74, 35.06], [-1.4, 3.93, 35.04], [-7.4, 6.34, 34.76], [-5.45, 5.73, 34.71], [-9.16, 5.15, 34.46], [-9.23, 2.73, 34.3], [-2.96, 5.14, 34.26], [-3.05, 2.74, 34.1], [-6.75, 3.32, 33.86], [-4.8, 3.93, 33.8], [-10.79, 6.34, 33.52], [-0.2, 3.33, 33.5], [-7.38, 5.74, 32.72], [-8.5, 3.93, 32.7], [-2.8, 6.34, 32.42], [-0.84, 5.73, 32.36], [-4.55, 5.15, 32.12], [-4.63, 2.73, 31.96], [-10.06, 5.14, 31.92], [-10.14, 2.74, 31.72], [-2.15, 3.3, 31.51], [-0.22, 3.92, 31.45], [-6.23, 6.39, 31.19], [-7.34, 3.35, 31.12], [-2.75, 5.7, 30.39], [-3.92, 3.99, 30.4], [-9.96, 6.28, 30.08], [-8.0, 5.71, 30.04], [-11.66, 5.1, 29.79], [-11.69, 2.69, 29.56], [-5.48, 5.22, 29.66], [-5.52, 2.82, 29.41], [-9.11, 3.07, 28.86], [-7.2, 4.07, 29.04], [-1.55, 6.29, 28.77], [-2.86, 3.12, 28.86], [-9.89, 5.56, 28.05], [-11.12, 3.83, 27.83], [-5.24, 6.52, 27.76], [-3.47, 5.48, 27.75], [-6.9, 5.4, 27.42], [-6.97, 3.0, 27.3], [-0.97, 5.02, 27.31], [-1.06, 2.62, 27.1], [-4.34, 2.89, 26.39], [-2.7, 3.79, 27.01], [-8.57, 6.77, 27.16], [-9.97, 3.21, 26.32]], "relaxed_positions_A": [[-11.69, 3.61, 6.61], [-2.92, 6.03, 6.62], [-1.45, 4.81, 7.88], [-4.38, 4.81, 7.88], [-11.69, 6.03, 9.14], [-2.91, 3.58, 9.12], [-2.93, 8.45, 9.67], [-0.0, 1.19, 9.68], [-4.39, 0.0, 10.96], [-1.46, 9.64, 10.96], [-2.93, 1.2, 12.24], [-5.85, 8.45, 12.24], [-5.85, 3.62, 12.67], [-2.93, 6.02, 12.67], [-1.46, 4.82, 13.96], [-4.39, 4.82, 13.96], [-5.85, 6.02, 15.24], [-2.93, 3.62, 15.24], [-2.93, 8.45, 15.68], [-5.85, 1.2, 15.68], [-4.39, 0.0, 16.96], [-1.46, 0.0, 16.96], [-2.93, 1.2, 18.24], [-5.85, 8.45, 18.24], [-5.85, 3.62, 18.68], [-2.93, 6.02, 18.68], [-1.46, 4.82, 19.96], [-4.39, 4.82, 19.97], [-5.86, 6.01, 21.26], [-2.93, 3.64, 21.26], [-3.06, 8.32, 21.78], [-5.74, 1.32, 21.87], [-4.45, 9.56, 23.13], [-1.48, 9.47, 22.97], [-2.85, 0.92, 24.47], [-6.03, 8.52, 24.37], [-5.84, 3.61, 6.61], [-8.77, 6.03, 6.62], [-7.3, 4.81, 7.88], [-10.23, 4.81, 7.88], [-5.84, 6.03, 9.14], [-8.76, 3.58, 9.12], [-8.78, 8.45, 9.67], [-5.85, 1.19, 9.68], [-10.24, 0.0, 10.96], [-7.31, 9.64, 10.96], [-8.78, 1.2, 12.24], [0.0, 8.45, 12.24], [0.0, 3.62, 12.67], [-8.78, 6.02, 12.67], [-7.31, 4.82, 13.96], [-10.24, 4.82, 13.96], [0.0, 6.02, 15.24], [-8.78, 3.62, 15.24], [-8.78, 8.45, 15.68], [0.0, 1.2, 15.68], [-10.24, 0.0, 16.96], [-7.31, 0.0, 16.96], [-8.78, 1.2, 18.24], [0.0, 8.45, 18.24], [0.0, 3.62, 18.68], [-8.78, 6.02, 18.68], [-7.32, 4.82, 19.96], [-10.24, 4.82, 19.96], [-0.0, 6.01, 21.25], [-8.78, 3.64, 21.25], [-8.78, 8.59, 21.63], [-0.14, 1.22, 21.75], [-10.31, 0.02, 22.94], [-7.32, 0.09, 22.97], [-8.85, 1.39, 24.09], [-11.65, 8.29, 24.15], [-6.87, 0.74, 44.59], [-8.2, 9.21, 43.76], [-2.41, 1.4, 43.89], [-0.79, 0.48, 44.51], [-4.05, 0.22, 43.79], [-4.15, 7.44, 43.58], [-9.87, 0.61, 43.58], [-9.88, 7.84, 43.48], [-1.63, 7.93, 43.18], [-11.54, 8.96, 43.18], [-5.7, 1.41, 43.08], [-6.92, 7.96, 42.85], [-2.25, 0.74, 42.04], [-3.57, 8.68, 42.1], [-9.63, 1.69, 41.85], [-7.7, 0.67, 42.03], [-11.3, 0.42, 41.48], [-11.33, 7.64, 41.24], [-5.12, 0.28, 41.33], [-5.15, 7.5, 41.11], [-8.8, 8.13, 40.84], [-6.85, 8.7, 40.81], [-1.18, 1.57, 40.49], [-2.36, 8.1, 40.51], [-9.46, 0.94, 39.79], [-10.56, 8.81, 39.7], [-4.88, 1.51, 39.44], [-2.95, 0.89, 39.4], [-6.66, 0.33, 39.14], [-6.73, 7.55, 38.98], [-0.46, 0.32, 38.94], [-0.55, 7.56, 38.78], [-4.26, 8.14, 38.54], [-2.31, 8.75, 38.48], [-8.29, 1.52, 38.2], [-9.4, 8.15, 38.18], [-4.89, 0.92, 37.4], [-6.0, 8.75, 37.38], [-0.3, 1.52, 37.1], [-10.05, 0.91, 37.04], [-2.05, 0.33, 36.8], [-2.13, 7.55, 36.64], [-7.56, 0.32, 36.6], [-7.65, 7.56, 36.44], [-11.35, 8.14, 36.2], [-9.4, 8.75, 36.14], [-3.69, 1.52, 35.86], [-4.8, 8.15, 35.84], [-0.28, 0.92, 35.06], [-1.4, 8.75, 35.04], [-7.4, 1.52, 34.76], [-5.44, 0.91, 34.7], [-9.15, 0.33, 34.46], [-9.23, 7.55, 34.3], [-2.96, 0.32, 34.26], [-3.04, 7.56, 34.1], [-6.75, 8.14, 33.86], [-4.8, 8.75, 33.8], [-10.79, 1.52, 33.52], [-0.19, 8.15, 33.5], [-7.38, 0.92, 32.72], [-8.5, 8.75, 32.7], [-2.8, 1.52, 32.42], [-0.84, 0.91, 32.36], [-4.55, 0.33, 32.12], [-4.63, 7.55, 31.96], [-10.06, 0.32, 31.92], [-10.14, 7.56, 31.71], [-2.14, 8.12, 31.5], [-0.21, 8.74, 31.45], [-6.23, 1.57, 31.19], [-7.33, 8.17, 31.12], [-2.74, 0.87, 30.4], [-3.9, 8.79, 30.39], [-9.94, 1.47, 30.06], [-7.99, 0.9, 30.06], [-11.63, 0.26, 29.78], [-11.68, 7.51, 29.55], [-5.47, 0.4, 29.66], [-5.49, 7.63, 29.43], [-9.09, 7.9, 28.87], [-7.17, 8.91, 29.06], [-1.53, 1.44, 28.8], [-2.84, 7.98, 28.82], [-9.87, 0.73, 28.02], [-11.09, 8.64, 27.83], [-5.27, 1.72, 27.73], [-3.47, 0.69, 27.73], [-6.93, 0.59, 27.44], [-6.91, 7.83, 27.34], [-0.92, 0.2, 27.34], [-1.04, 7.46, 27.08], [-4.27, 7.66, 26.38], [-2.67, 8.67, 26.93], [-8.61, 1.95, 27.04], [-9.89, 7.95, 26.31], [-6.87, 5.56, 44.59], [-8.2, 4.39, 43.76], [-2.41, 6.22, 43.89], [-0.79, 5.3, 44.51], [-4.05, 5.04, 43.79], [-4.15, 2.61, 43.58], [-9.87, 5.43, 43.58], [-9.88, 3.02, 43.48], [-1.63, 3.11, 43.18], [-11.54, 4.14, 43.18], [-5.7, 6.23, 43.08], [-6.92, 3.14, 42.85], [-2.25, 5.56, 42.04], [-3.57, 3.86, 42.1], [-9.63, 6.51, 41.85], [-7.7, 5.49, 42.03], [-11.3, 5.24, 41.48], [-11.33, 2.82, 41.24], [-5.12, 5.11, 41.33], [-5.15, 2.68, 41.11], [-8.8, 3.31, 40.84], [-6.85, 3.88, 40.81], [-1.18, 6.39, 40.49], [-2.36, 3.28, 40.51], [-9.46, 5.76, 39.79], [-10.56, 3.99, 39.7], [-4.88, 6.33, 39.44], [-2.95, 5.71, 39.4], [-6.66, 5.15, 39.14], [-6.73, 2.73, 38.98], [-0.46, 5.14, 38.94], [-0.55, 2.73, 38.78], [-4.26, 3.32, 38.54], [-2.31, 3.93, 38.48], [-8.29, 6.34, 38.2], [-9.4, 3.33, 38.18], [-4.89, 5.74, 37.4], [-6.0, 3.93, 37.38], [-0.3, 6.34, 37.1], [-10.05, 5.73, 37.04], [-2.05, 5.15, 36.8], [-2.13, 2.73, 36.64], [-7.56, 5.14, 36.6], [-7.65, 2.73, 36.44], [-11.35, 3.32, 36.2], [-9.4, 3.93, 36.14], [-3.69, 6.34, 35.86], [-4.8, 3.33, 35.84], [-0.28, 5.74, 35.06], [-1.4, 3.93, 35.04], [-7.4, 6.34, 34.76], [-5.44, 5.73, 34.7], [-9.15, 5.15, 34.46], [-9.23, 2.73, 34.3], [-2.96, 5.14, 34.26], [-3.04, 2.73, 34.1], [-6.75, 3.32, 33.86], [-4.8, 3.93, 33.8], [-10.79, 6.34, 33.52], [-0.19, 3.33, 33.5], [-7.38, 5.74, 32.72], [-8.5, 3.93, 32.7], [-2.8, 6.34, 32.42], [-0.84, 5.73, 32.36], [-4.55, 5.15, 32.12], [-4.63, 2.73, 31.96], [-10.06, 5.14, 31.92], [-10.14, 2.74, 31.71], [-2.15, 3.31, 31.51], [-0.22, 3.91, 31.45], [-6.23, 6.39, 31.19], [-7.33, 3.36, 31.12], [-2.76, 5.7, 30.39], [-3.92, 3.98, 30.4], [-9.96, 6.28, 30.08], [-7.99, 5.73, 30.02], [-11.66, 5.09, 29.79], [-11.7, 2.68, 29.57], [-5.48, 5.22, 29.65], [-5.52, 2.82, 29.41], [-9.11, 3.07, 28.87], [-7.2, 4.07, 29.04], [-1.55, 6.28, 28.78], [-2.86, 3.13, 28.85], [-9.9, 5.56, 28.05], [-11.12, 3.83, 27.84], [-5.25, 6.53, 27.75], [-3.46, 5.49, 27.75], [-6.9, 5.41, 27.42], [-6.96, 3.0, 27.3], [-0.96, 5.02, 27.32], [-1.06, 2.62, 27.1], [-4.33, 2.89, 26.39], [-2.69, 3.8, 27.0], [-8.57, 6.77, 27.15], [-9.97, 3.2, 26.33]], "largest_force_eV_per_A": 0.028}, "run_times": ["structure search with the learned potential PET-MAD and D3 (264 atoms): 755 s on 16 vCPUs (AMD EPYC).", "r²SCAN+rVV10 potentials and edges of a bulk crystal in our DFT code, 2 runs (6 to 12 atoms): 6 to 9 s each on 16 vCPUs (AMD EPYC).", "HSE06 band edges of a bulk crystal in our DFT code, 2 runs (6 to 12 atoms): 11 to 15 s each on 16 vCPUs (AMD EPYC, Intel Xeon).", "r²SCAN+rVV10 relaxation of a slab in our DFT code, 3 runs (72 to 264 atoms): 51 to 549 s each on 16 vCPUs (AMD EPYC, Intel Xeon).", "r²SCAN+rVV10 single point of a slab in our DFT code, 3 runs (72 to 264 atoms): 29 to 261 s each on 16 vCPUs (AMD EPYC)."]}